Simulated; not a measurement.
{"series": "Local modes of Al_Si–P_Si(0) across hosts", "what_changes": "the host", "about": "These values are gathered from the members' own records, and the series may have further members that aren't given here. A pair of members is compared in the methods that have both. The methods disagree on it if two put it in opposite orders, each by more than any stated margin, and it's otherwise too close to tell if one is within that margin. Signs are counted likewise. A percentage is null where the mean size is within the margin. Agreement between methods doesn't show that they're right.", "quantities": [{"quantity": "the harmonic wavenumber of the highest local vibrational mode of the defect's light atoms and their neighbours, in cm⁻¹", "methods_and_checks": ["Plane-wave PAW DFT in VASP, by finite displacements, in cells of 64 to 224 sites. Each method relaxes the defect itself, on one fixed lattice. A mode counts as local only outside the host's phonon bands, so a defect with none may still vibrate faster than one whose mode lies in a gap between them. Another method's value is for the mode that is highest in r²SCAN, though it may not be that method's own highest. It's r²SCAN's value times their ratio, which may be from a smaller cell or fewer k-points. A small v is a vacancy. For modes of heavier atoms, r²SCAN passed a check against 45 measured lines in semiconductors, with none in an oxide. It found no mode for one. Its harmonic values of the rest were 2.0% off on average and 9% at worst, and its changes between defects in one host were 8% off, with the right sign in 269 of the 270 that were over 3%. HSE06 was about 2% off, and PBEsol and RPBE 3 to 4% too low."], "members": [{"member": "3C-SiC", "note": "In r²SCAN no such mode was found."}, {"member": "4H-SiC", "note": "In r²SCAN no such mode was found."}, {"member": "hafnon, HfSiO₄", "note": "In r²SCAN it lies 2% above the host's phonon bands, but so near them that the longest longitudinal optical waves, which the cell lacks, may reach it. The light atom with the largest share is P (28%), which is nearest to O at 1.54 Å and O at 1.54 Å.", "r²SCAN": 1139.0, "HSE06": 1149.0, "PBEsol": 1119.0, "RPBE": 1128.0}, {"member": "orthorhombic Si₂N₂O", "note": "In r²SCAN no such mode was found."}, {"member": "zircon, ZrSiO₄", "note": "In r²SCAN it lies 3% above the host's phonon bands, but so near them that the longest longitudinal optical waves, which the cell lacks, may reach it. The light atom with the largest share is P (30%), which is nearest to O at 1.54 Å and O at 1.54 Å.", "r²SCAN": 1132.0, "HSE06": 1141.0, "PBEsol": 1107.0, "RPBE": 1114.0}], "agreement": {"margin": 10.0, "all methods": {"on_each_member's_sign": {"agree": 2, "disagree": 0}, "on_each_pair's_order": {"agree": 0, "disagree": 0, "too_close_to_tell": 1}}, "HSE06 against r²SCAN": {"on_each_member's_sign": {"agree": 2, "disagree": 0}, "on_each_pair's_order": {"agree": 0, "disagree": 0, "too_close_to_tell": 1}, "mean_difference": 9.5, "mean_absolute_difference_as_percent_of_the_mean_size": 0.8, "mean_absolute_difference_in_changes_between_members_as_percent_of_their_mean_size": null}, "PBEsol against r²SCAN": {"on_each_member's_sign": {"agree": 2, "disagree": 0}, "on_each_pair's_order": {"agree": 0, "disagree": 0, "too_close_to_tell": 1}, "mean_difference": -22.5, "mean_absolute_difference_as_percent_of_the_mean_size": 2.0, "mean_absolute_difference_in_changes_between_members_as_percent_of_their_mean_size": null}, "RPBE against r²SCAN": {"on_each_member's_sign": {"agree": 2, "disagree": 0}, "on_each_pair's_order": {"agree": 0, "disagree": 0, "too_close_to_tell": 1}, "mean_difference": -14.5, "mean_absolute_difference_as_percent_of_the_mean_size": 1.3, "mean_absolute_difference_in_changes_between_members_as_percent_of_their_mean_size": null}}}]}